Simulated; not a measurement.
{"material": "Cmcm HfSi₂(001) on Cmc2₁ Si₂N₂O(100)", "family": "metals on semiconductors and insulators", "design": {"substrate": "Si2N2O", "film": "HfSi2", "fit": 1}, "method": "One abrupt interface between two stoichiometric slabs in vacuum, at 0 K, with the film strained to the substrate. Indices are on the axes of each space group's standard setting. Each crystal was relaxed beforehand in r²SCAN+rVV10 in VASP. The learned potential PET-MAD ranked its faces and endings, and with D3 chose the arrangement, and but for magnetic metals and some other magnets set the film's thinning and inner displacements and each slab's far face, which DFT holds as they are. r²SCAN+rVV10 in our DFT code (PAW, 480 eV, dipole correction) relaxed up to 6 Å on each side of the interface, and the same atoms of each slab alone, for up to three pairs of endings. The values are those of the pair with the highest work of separation less the cost of its two cuts, which is the potential's less what the bare slabs gain in DFT. That pair's bare substrate is then looked up in a table, made once beforehand, of the slabs that this library's calculations relaxed for the same cut of that face. The lowest in the same cell and on the same k-mesh is taken, unless one on another mesh, or in a smaller cell that tiles this one, is clearly lower. Any with more paired anions is passed over. The table's slab is run as it stands, in this cell and on this k-mesh, and here it's 0.39 J/m² lower than the search's own. So the work of separation, the substrate's bare levels and the dipole are that slab's. The bare film is the search's own, and may not be its lowest. The field that carries the joined cell's band edges to the interface is still fitted with the search's own slab. Band edges are those of the unstrained bulk crystals in HSE06, plus any spin–orbit shift, lined up by the atoms' potentials in each slab's middle, and followed to the interface along any field there.", "check_against_measurements": {"summary": "The barriers were compared with published measurements on 249 pairs, whatever face was measured and with a pair's two barriers related by its measured gap, and were 0.45 eV off for electrons and 0.53 for holes (root mean square), with the largest misses on wide gaps. Their differences between two substrates under one metal beat predicting none, though for electrons only narrowly without the gaps of over 5 eV, but those between two metals on one substrate didn't: they were 0.44 eV off against 0.38, though 70% of those measured at 0.2 eV or more had the right sign. The works were compared with those of 62 pairs, mostly from liquid drops on ceramics or glass and then raised by 28% (the median by which the solid metals' calculated surface energies exceed their liquids' measured surface tensions), and were 0.76 J/m² too high on average, most of all on nitrides, SiC and diamond, and their differences were worse than predicting none (1.04 against 0.54 J/m²). The dipole is unchecked. Where two metals' barriers were calculated to differ by 0.65 eV or more, the measured difference was typically a third of that, so a ranking of metals is the calculation's, and may not hold in real contacts. The 25 electron barriers that were calculated at 0.6 eV or less, with 1.5 eV or more for holes, were 0.5 eV too low on average. About a fifth of the library was added after this comparison: most of its magnets, ordered alloys and semimetals, every crystal of over 24 atoms, and those with Pr, Nd or a noble gas. Eleven electron barriers with those metals, seven of them Cr's, were then 0.77 eV off, or 0.43 without Cr on BN, which was 2.2 eV too low. Three more were stopped unfinished.", "properties": {"electron barrier": {"bar": "missed, with an error in a change of substrate of 0.63 eV, against a bar of 0.40 and 1.31 for predicting no change", "least_change_taken_as_resolved": "0.65 eV"}, "hole barrier": {"bar": "missed, with an error in a change of substrate of 0.80 eV, against a bar of 0.40 and 1.71 for predicting no change", "least_change_taken_as_resolved": "0.8 eV"}}, "failed": {"a barrier's change between two metals on one substrate": "an error of 0.44 eV, against a bar of 0.40 and 0.38 for predicting no change", "work of separation": "an error in a change of 1.04 J/m², against a bar of 0.45 and 0.54 for predicting no change"}}, "known_limit": "Against measurements of liquid metals on crystals with a gap, this method's works of separation did worse than predicting no change. They are those of ideal, clean faces, and can be many times the measured ones, above all on diamond, SiC and nitrides.", "warnings": ["Nothing tests how far the two crystals would react in time, or whether this interface could be grown. Other faces, endings or oxygen contents can give very different values."], "caution": "Some of these results are doubtful; see the notes after them.", "substrate": {"formula": "Si2N2O", "space_group": "Cmc2_1", "lattice_lengths_A": [8.874, 5.489, 4.849], "face": "(100)", "cells_in_the_ending": 1, "outer_planes_before_relaxing": "O, Si₂ at 1.6 Å, N₂ at 1.9 Å, N₂ at 2.5 Å (the cut goes through a plane of O₂, and leaves it partly filled, with O)", "on_the_relaxed_bare_face": "each element's outermost atom lies at a depth of 0.0 Å for O, 1.2 Å for Si and 1.4 Å for N", "hse06_gap_eV": 6.65, "r2scan_rvv10_gap_without_spin_orbit_coupling_eV": 5.54, "spin_orbit_coupling_included": false, "bare_ionisation_energy_eV": 8.06, "bare_electron_affinity_eV": 1.41}, "film": {"formula": "HfSi2", "space_group": "Cmcm", "lattice_lengths_A": [3.649, 14.542, 3.638], "face": "(001)", "cells_in_the_ending": 1, "outer_planes_before_relaxing": "HfSi₂, HfSi₂ at 1.8 Å", "on_the_relaxed_bare_face": "each element's outermost atom lies at a depth of 0.0 Å for Si and 0.2 Å for Hf", "note": "The lattice lengths are the unstrained crystal's, and the bare levels the strained film's.", "bare_work_function_eV": 4.41}, "fit": "3 cells of HfSi₂(001) on 3 of Si₂N₂O(100), with [1-10] along [01-1], in 79.9 Å² and 213 atoms; the film is strained by +3.0% and −2.7% in the plane and −0.2% along its normal", "values": {"electron_barrier_eV": 3.06, "hole_barrier_eV": 3.59, "work_of_separation_J_per_m2": 2.14, "shortest_distance_across_A": 1.65, "interface_dipole_eV": -0.07}, "standard_errors": {}, "definitions": {"electron_barrier_eV": "The substrate's conduction edge less the Fermi level.", "hole_barrier_eV": "The Fermi level less the substrate's valence edge.", "work_of_separation_J_per_m2": "The energy to part the interface into two relaxed slabs, with the film still strained.", "shortest_distance_across_A": "The shortest distance between an atom of the substrate and one of the film.", "interface_dipole_eV": "How far joining raises the film's levels against the substrate's, from where a common vacuum level puts them."}, "search": ["the learned potential PET-MAD, with D3's dispersion, relaxed 32 placings, and has a work of separation of 2.77 J/m² for this one, against its own bare slabs", "Si₂N₂O ends, before relaxing and in one cell of its face, in O, Si₂ at 1.6 Å, N₂ at 1.9 Å, N₂ at 2.5 Å (the cut goes through a plane of O₂, and leaves it partly filled, with O)", "HfSi₂ ends, before relaxing and in one cell of its face, in HfSi₂, HfSi₂ at 1.8 Å"], "other_endings": [], "bonding": "shortest distance across 1.65 Å (Si–O, the film's atom first); contacts within 1.17 times their covalent radii and 0.7 Å of both atoms' shortest: Si–O 2.5 per nm² at 1.65–1.77 Å, Hf–O 3.8 per nm² at 2.10–2.54 Å, Si–Si 2.5 per nm² at 2.37–2.47 Å", "structure": {"cell_A": [[4.849, 5.489, 0.0], [-9.698, 5.489, 0.0], [0.0, 0.0, 48.0]], "symbols": "O Si Si N N N N Si Si O O Si Si N N N N Si Si O O Si Si N N N N Si Si O O Si Si N N N N Si Si O O Si Si N N N N Si Si O O Si Si N N N N Si Si O O Si Si N N N N Si Si O O Si Si N N N N Si Si O O Si Si N N N N Si Si O O Si Si N N N N Si Si O O Si Si N N N N Si Si O O Si Si N N N N Si Si O O Si Si N N N N Si Si O O Si Si N N N N Si Si O O Si Si N N N N Si Si O Hf Si Si Hf Si Si Hf Si Si Hf Si Si Hf Si Si Hf Si Si Hf Si Si Hf Si Si Hf Si Si Hf Si Si Hf Si Si Hf Si Si Hf Si Si Hf Si Si Hf Si Si Hf Si Si Hf Si Si Hf Si Si Hf Si Si Hf Si Si Hf Si Si", "substrate_atoms": 150, "positions_from_the_learned_potential_A": [[-4.51, 7.1, 6.76], [0.06, 7.37, 8.23], [-2.45, 8.98, 8.79], [-1.63, 7.55, 8.8], [-4.09, 8.94, 8.83], [-4.1, 6.23, 9.42], [-6.49, 4.84, 9.32], [-2.44, 6.34, 9.72], [-4.82, 4.72, 9.73], [-4.63, 9.81, 11.29], [-2.14, 6.63, 11.29], [-4.85, 4.66, 12.86], [-2.43, 6.32, 12.86], [-6.52, 4.81, 13.23], [-4.1, 6.17, 13.23], [-4.1, 8.92, 13.8], [-1.68, 7.55, 13.8], [-2.43, 9.06, 14.16], [-0.0, 7.4, 14.16], [-4.59, 7.06, 15.73], [-2.17, 9.4, 15.73], [-0.0, 7.4, 17.3], [-2.43, 9.06, 17.3], [-1.68, 7.55, 17.66], [-4.1, 8.92, 17.66], [-4.1, 6.17, 18.24], [-6.52, 4.81, 18.24], [-2.43, 6.32, 18.6], [-4.85, 4.66, 18.6], [-4.59, 9.81, 20.17], [-2.17, 6.66, 20.17], [-4.85, 4.66, 21.74], [-2.43, 6.32, 21.74], [-6.52, 4.81, 22.1], [-4.1, 6.17, 22.1], [-4.1, 8.92, 22.68], [-1.68, 7.55, 22.68], [-2.43, 9.06, 23.04], [-0.0, 7.4, 23.04], [-4.59, 7.07, 24.6], [-2.2, 9.42, 24.64], [-0.01, 7.37, 26.18], [-2.43, 9.0, 26.19], [-1.69, 7.47, 26.46], [-4.11, 8.84, 26.6], [-4.09, 6.06, 27.02], [-6.54, 4.68, 27.28], [-2.41, 6.19, 27.35], [-4.81, 4.63, 27.67], [-2.18, 6.39, 28.91], [0.34, 1.61, 6.76], [-4.79, 7.37, 8.23], [2.4, 3.49, 8.79], [-6.48, 7.55, 8.8], [0.76, 3.45, 8.83], [-8.95, 6.23, 9.42], [3.2, 4.84, 9.32], [-7.29, 6.34, 9.72], [-4.82, 10.21, 9.73], [0.22, 4.32, 11.29], [-6.99, 6.63, 11.29], [-4.85, 10.15, 12.86], [-7.27, 6.32, 12.86], [3.17, 4.81, 13.23], [-8.95, 6.17, 13.23], [0.75, 3.43, 13.8], [-6.52, 7.55, 13.8], [2.42, 3.57, 14.16], [-4.85, 7.4, 14.16], [0.25, 1.57, 15.73], [2.68, 3.92, 15.73], [-4.85, 7.4, 17.3], [2.42, 3.57, 17.3], [-6.52, 7.55, 17.66], [0.75, 3.43, 17.66], [-8.95, 6.17, 18.24], [3.17, 4.81, 18.24], [-7.27, 6.32, 18.6], [-4.85, 10.15, 18.6], [0.25, 4.32, 20.17], [-7.02, 6.66, 20.17], [-4.85, 10.15, 21.74], [-7.27, 6.32, 21.74], [3.17, 4.81, 22.1], [-8.95, 6.17, 22.1], [0.75, 3.43, 22.68], [-6.52, 7.55, 22.68], [2.42, 3.57, 23.04], [-4.85, 7.4, 23.04], [0.28, 1.49, 24.58], [2.7, 3.88, 24.61], [-4.85, 7.33, 26.17], [2.42, 3.49, 26.16], [-6.53, 7.45, 26.53], [0.76, 3.31, 26.48], [-8.99, 6.08, 27.15], [3.15, 4.72, 27.15], [-7.3, 6.24, 27.45], [-4.89, 10.03, 27.58], [-7.09, 6.51, 29.05], [0.34, 7.1, 6.76], [0.06, 1.88, 8.23], [-2.45, 3.49, 8.79], [-1.63, 2.06, 8.8], [-4.09, 3.45, 8.83], [0.75, 6.23, 9.42], [-1.65, 4.84, 9.32], [2.41, 6.34, 9.72], [0.03, 4.72, 9.73], [-4.63, 4.32, 11.29], [2.71, 6.63, 11.29], [-0.0, 4.66, 12.86], [2.42, 6.32, 12.86], [-1.68, 4.81, 13.23], [0.75, 6.17, 13.23], [-4.1, 3.43, 13.8], [-1.68, 2.06, 13.8], [-2.43, 3.57, 14.16], [-0.0, 1.91, 14.16], [0.25, 7.06, 15.73], [-2.17, 3.92, 15.73], [-0.0, 1.91, 17.3], [-2.43, 3.57, 17.3], [-1.68, 2.06, 17.66], [-4.1, 3.43, 17.66], [0.75, 6.17, 18.24], [-1.68, 4.81, 18.24], [2.42, 6.32, 18.6], [-0.0, 4.66, 18.6], [-4.59, 4.32, 20.17], [2.68, 6.66, 20.17], [-0.0, 4.66, 21.74], [2.42, 6.32, 21.74], [-1.68, 4.81, 22.1], [0.75, 6.17, 22.1], [-4.1, 3.43, 22.68], [-1.68, 2.06, 22.68], [-2.43, 3.57, 23.04], [-0.0, 1.91, 23.04], [0.29, 7.14, 24.61], [-2.27, 3.88, 24.62], [-0.01, 1.81, 26.14], [-2.43, 3.48, 26.18], [-1.68, 1.95, 26.45], [-4.08, 3.33, 26.74], [0.74, 6.07, 27.0], [-1.62, 4.69, 27.06], [2.38, 6.25, 27.42], [0.05, 4.56, 27.45], [2.46, 6.75, 28.97], [-3.88, 2.8, 40.99], [-1.6, 7.41, 41.24], [-1.3, 3.7, 40.96], [-0.36, 5.66, 39.31], [2.25, 6.73, 39.26], [-2.92, 4.69, 39.3], [-3.86, 2.82, 37.43], [-1.65, 7.16, 37.46], [-1.28, 3.75, 37.43], [-0.36, 5.63, 35.64], [2.27, 6.76, 35.64], [-2.93, 4.69, 35.64], [-3.85, 2.81, 33.86], [-1.66, 7.19, 33.82], [-1.3, 3.74, 33.88], [-0.35, 5.68, 32.05], [2.21, 6.63, 32.04], [-2.96, 4.72, 32.0], [-3.76, 2.67, 30.24], [-1.44, 7.37, 30.03], [-1.34, 3.72, 30.54], [-7.11, 4.63, 40.99], [-4.83, 9.24, 41.24], [-4.53, 5.53, 40.96], [-3.59, 7.49, 39.31], [-0.98, 8.56, 39.26], [-6.16, 6.52, 39.3], [-7.09, 4.65, 37.43], [-4.88, 8.99, 37.46], [-4.51, 5.58, 37.43], [-3.59, 7.46, 35.64], [-0.97, 8.59, 35.64], [-6.16, 6.52, 35.64], [-7.09, 4.65, 33.81], [-4.86, 9.02, 33.76], [-4.53, 5.61, 33.79], [-3.58, 7.5, 31.93], [-0.9, 8.59, 32.05], [-6.17, 6.51, 31.99], [-6.96, 4.55, 30.21], [-4.85, 9.31, 29.92], [-4.44, 5.36, 30.19], [-0.65, 0.97, 40.99], [1.64, 5.58, 41.24], [-7.76, 7.36, 40.96], [2.88, 3.83, 39.31], [-4.21, 10.38, 39.26], [0.31, 2.86, 39.3], [-0.62, 0.99, 37.43], [1.58, 5.33, 37.46], [-7.75, 7.41, 37.43], [2.87, 3.8, 35.64], [-4.2, 10.42, 35.64], [0.3, 2.86, 35.64], [-0.63, 0.94, 33.86], [1.58, 5.3, 33.84], [-7.72, 7.39, 33.83], [2.85, 3.8, 31.94], [-4.15, 10.47, 31.92], [0.26, 2.87, 32.2], [-0.74, 1.13, 30.33], [0.76, 4.1, 29.66], [-7.91, 7.43, 30.3]], "relaxed_positions_A": [[-4.51, 7.1, 6.76], [0.06, 7.37, 8.23], [-2.45, 8.98, 8.79], [-1.63, 7.55, 8.8], [-4.09, 8.94, 8.83], [-4.1, 6.23, 9.42], [-6.49, 4.84, 9.32], [-2.44, 6.34, 9.72], [-4.82, 4.72, 9.73], [-4.63, 9.81, 11.29], [-2.14, 6.63, 11.29], [-4.85, 4.66, 12.86], [-2.43, 6.32, 12.86], [-6.52, 4.81, 13.23], [-4.1, 6.17, 13.23], [-4.1, 8.92, 13.8], [-1.68, 7.55, 13.8], [-2.43, 9.06, 14.16], [-0.0, 7.4, 14.16], [-4.59, 7.06, 15.73], [-2.17, 9.4, 15.73], [-0.0, 7.4, 17.3], [-2.43, 9.06, 17.3], [-1.68, 7.55, 17.66], [-4.1, 8.92, 17.66], [-4.1, 6.17, 18.24], [-6.52, 4.81, 18.24], [-2.43, 6.32, 18.6], [-4.85, 4.66, 18.6], [-4.59, 9.81, 20.17], [-2.17, 6.66, 20.17], [-4.85, 4.66, 21.74], [-2.43, 6.32, 21.74], [-6.52, 4.81, 22.1], [-4.1, 6.17, 22.1], [-4.1, 8.92, 22.68], [-1.68, 7.55, 22.68], [-2.43, 9.06, 23.04], [-0.0, 7.4, 23.04], [-4.57, 7.05, 24.6], [-2.2, 9.42, 24.64], [-0.01, 7.33, 26.15], [-2.44, 8.98, 26.19], [-1.7, 7.45, 26.44], [-4.11, 8.81, 26.61], [-4.1, 6.02, 27.06], [-6.56, 4.67, 27.28], [-2.41, 6.18, 27.36], [-4.82, 4.54, 27.69], [-2.15, 6.45, 28.91], [0.34, 1.61, 6.76], [-4.79, 7.37, 8.23], [2.4, 3.49, 8.79], [-6.48, 7.55, 8.8], [0.76, 3.45, 8.83], [-8.95, 6.23, 9.42], [3.2, 4.84, 9.32], [-7.29, 6.34, 9.72], [-4.82, 10.21, 9.73], [0.22, 4.32, 11.29], [-6.99, 6.63, 11.29], [-4.85, 10.15, 12.86], [-7.27, 6.32, 12.86], [3.17, 4.81, 13.23], [-8.95, 6.17, 13.23], [0.75, 3.43, 13.8], [-6.52, 7.55, 13.8], [2.42, 3.57, 14.16], [-4.85, 7.4, 14.16], [0.25, 1.57, 15.73], [2.68, 3.92, 15.73], [-4.85, 7.4, 17.3], [2.42, 3.57, 17.3], [-6.52, 7.55, 17.66], [0.75, 3.43, 17.66], [-8.95, 6.17, 18.24], [3.17, 4.81, 18.24], [-7.27, 6.32, 18.6], [-4.85, 10.15, 18.6], [0.25, 4.32, 20.17], [-7.02, 6.66, 20.17], [-4.85, 10.15, 21.74], [-7.27, 6.32, 21.74], [3.17, 4.81, 22.1], [-8.95, 6.17, 22.1], [0.75, 3.43, 22.68], [-6.52, 7.55, 22.68], [2.42, 3.57, 23.04], [-4.85, 7.4, 23.04], [0.3, 1.49, 24.58], [2.69, 3.89, 24.61], [-4.84, 7.29, 26.18], [2.42, 3.49, 26.16], [-6.53, 7.44, 26.5], [0.76, 3.3, 26.52], [-8.99, 6.05, 27.13], [3.15, 4.7, 27.16], [-7.31, 6.23, 27.43], [-4.88, 10.01, 27.61], [-7.1, 6.55, 29.03], [0.34, 7.1, 6.76], [0.06, 1.88, 8.23], [-2.45, 3.49, 8.79], [-1.63, 2.06, 8.8], [-4.09, 3.45, 8.83], [0.75, 6.23, 9.42], [-1.65, 4.84, 9.32], [2.41, 6.34, 9.72], [0.03, 4.72, 9.73], [-4.63, 4.32, 11.29], [2.71, 6.63, 11.29], [-0.0, 4.66, 12.86], [2.42, 6.32, 12.86], [-1.68, 4.81, 13.23], [0.75, 6.17, 13.23], [-4.1, 3.43, 13.8], [-1.68, 2.06, 13.8], [-2.43, 3.57, 14.16], [-0.0, 1.91, 14.16], [0.25, 7.06, 15.73], [-2.17, 3.92, 15.73], [-0.0, 1.91, 17.3], [-2.43, 3.57, 17.3], [-1.68, 2.06, 17.66], [-4.1, 3.43, 17.66], [0.75, 6.17, 18.24], [-1.68, 4.81, 18.24], [2.42, 6.32, 18.6], [-0.0, 4.66, 18.6], [-4.59, 4.32, 20.17], [2.68, 6.66, 20.17], [-0.0, 4.66, 21.74], [2.42, 6.32, 21.74], [-1.68, 4.81, 22.1], [0.75, 6.17, 22.1], [-4.1, 3.43, 22.68], [-1.68, 2.06, 22.68], [-2.43, 3.57, 23.04], [-0.0, 1.91, 23.04], [0.3, 7.08, 24.59], [-2.23, 3.9, 24.61], [-0.01, 1.8, 26.14], [-2.43, 3.47, 26.16], [-1.69, 1.93, 26.42], [-4.1, 3.32, 26.64], [0.74, 6.06, 27.0], [-1.63, 4.67, 27.08], [2.38, 6.25, 27.42], [0.06, 4.55, 27.5], [2.49, 6.78, 28.95], [-3.89, 2.86, 41.04], [-1.61, 7.48, 41.28], [-1.31, 3.76, 41.01], [-0.37, 5.72, 39.36], [2.24, 6.79, 39.31], [-2.94, 4.75, 39.34], [-3.87, 2.88, 37.48], [-1.66, 7.22, 37.5], [-1.29, 3.81, 37.47], [-0.37, 5.69, 35.68], [2.26, 6.82, 35.68], [-2.94, 4.76, 35.68], [-3.86, 2.87, 33.89], [-1.67, 7.25, 33.85], [-1.3, 3.81, 33.91], [-0.34, 5.72, 32.06], [2.18, 6.69, 32.04], [-2.95, 4.8, 32.07], [-3.84, 2.83, 30.32], [-1.48, 7.39, 30.09], [-1.4, 3.81, 30.5], [-7.12, 4.69, 41.04], [-4.84, 9.31, 41.28], [-4.54, 5.59, 41.01], [-3.6, 7.55, 39.36], [-0.99, 8.62, 39.31], [-6.17, 6.58, 39.34], [-7.1, 4.71, 37.48], [-4.89, 9.05, 37.5], [-4.52, 5.64, 37.47], [-3.6, 7.52, 35.68], [-0.98, 8.65, 35.68], [-6.17, 6.59, 35.68], [-7.11, 4.71, 33.83], [-4.88, 9.12, 33.78], [-4.54, 5.68, 33.84], [-3.6, 7.62, 31.96], [-0.92, 8.66, 32.08], [-6.18, 6.59, 31.99], [-6.91, 4.58, 30.16], [-4.87, 9.34, 29.98], [-4.47, 5.57, 30.38], [-0.66, 1.03, 41.04], [1.63, 5.65, 41.28], [-7.77, 7.42, 41.01], [2.87, 3.89, 39.36], [-4.22, 10.45, 39.31], [0.3, 2.92, 39.34], [-0.63, 1.05, 37.48], [1.57, 5.39, 37.5], [-7.76, 7.47, 37.47], [2.86, 3.86, 35.68], [-4.21, 10.48, 35.68], [0.29, 2.93, 35.68], [-0.64, 1.01, 33.87], [1.57, 5.37, 33.86], [-7.74, 7.47, 33.84], [2.82, 3.86, 31.9], [-4.15, 10.59, 31.92], [0.24, 2.92, 32.19], [-0.78, 1.2, 30.32], [0.75, 4.15, 29.74], [-7.94, 7.46, 30.3]], "largest_force_eV_per_A": 0.041}, "notes_on_the_results": {"warnings": ["Alone, the slab of Si₂N₂O has states deep in its gap, as a face that isn't fully reconstructed does. Its bare levels, the dipole and the work may therefore be far from a real surface's, and so may the line-up where the crystals hardly bond.", "The joined cell has rearranged, moving an atom of Si in HfSi₂ by 1.6 Å, and another search could end elsewhere.", "Alone, the slab of Si₂N₂O has rearranged, moving an atom of O by 1.6 Å. Its bare levels are that slab's, and the work is measured against it.", "The method joins the film to the table's slab again only where under 0.5 J/m² of work is left, so this joined cell is the search's own, and may not be the lowest. A lower one would have a higher work, and could have another line-up and dipole.", "The comparison with measurements had each search's own bare slabs and joined cell, so it doesn't test a work that is found this way."]}, "run_times": ["structure search with the learned potential PET-MAD and D3 (213 atoms): 480 s on 16 vCPUs (Intel Xeon).", "r²SCAN+rVV10 potentials and edges of a bulk crystal in our DFT code (10 atoms): 12 s on 16 vCPUs (AMD EPYC).", "HSE06 band edges of a bulk crystal in our DFT code (10 atoms): 7 s on 16 vCPUs (AMD EPYC).", "r²SCAN+rVV10 relaxation of a slab in our DFT code, 3 runs (63 to 213 atoms): 74 to 888 s each on 16 vCPUs (Intel Xeon).", "r²SCAN+rVV10 single point of a slab in our DFT code (213 atoms): 268 s on 60 vCPUs (Intel Xeon).", "r²SCAN+rVV10 single point of a slab in our DFT code, 2 runs (63 to 150 atoms): 74 to 249 s each on 16 vCPUs (AMD EPYC, Intel Xeon).", "r²SCAN+rVV10 single point of the table's slab in our DFT code (150 atoms): 135 s on 16 vCPUs (Intel Xeon).", "HSE06 band edges of Si₂N₂O, at listed points and over the zone, in our DFT code (10 atoms): 11 s on 16 vCPUs (AMD EPYC)."]}